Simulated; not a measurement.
{"series": "Mg clusters on Si(111), with one H on each top Si atom", "what_changes": "the number of atoms", "about": "These values are gathered from the members' own records, and the series may have further members that aren't given here. A pair of members is compared in the methods that have both. The methods disagree on it if two put it in opposite orders, each by more than any stated margin, and it's otherwise too close to tell if one is within that margin. Signs are counted likewise. A percentage is null where the mean size is within the margin. Agreement between methods doesn't show that they're right.", "quantities": [{"quantity": "binding of the last atom, against a lone adatom, in eV", "methods_and_checks": ["Slab DFT in our DFT code, on the lowest flat and heaped clusters that a search with learned potentials and DFT found. Each semilocal method relaxed those, and any hybrid's or VASP's values are single points. A positive binding is a gain. One that breaks or much stretches a bond of the slab counts as reacted, and is used only where no other was found, or where most clusters react. A cluster is heaped if an atom sits on top of others, or stands over 1.2 Å above one and clearly further from the slab, so an upright one counts. Any other is called flat, and can be tilted, puckered or even three-dimensional. Either may be a saddle. This method missed our own marks against measurements. In r²SCAN+rVV10, dimers' binding on metals had a median error of 47% (0.09 eV; always guessing the measured median gives 34%), too strong in 6 of 14, with the right sign in 10 of 11 changes over 0.1 eV. Lone atoms' binding, nearly all on metals, had a median error of 26% (0.53 eV; always guessing the measured median gives 15%), too strong in 21 of 26, with the right sign in 48 of 62 changes over 0.1 eV. Whether the flat cluster of six is the lower gave the observed wetting in 50 of 59 pairs, and wrongly said 'wets' in 9 and 'does not wet' in 0, while guessing that metals alone are wetted gets 50. No nitride, silica or passivated face was among these. The search can miss a form's lowest cluster, and the slab, its mesh or a sheet's cell can be too small. A search of twice the effort from another seed, on 25 random pairs whose surface mostly stays intact, ended over 0.1 eV lower for 8 of 129 structures and as much higher for 1 (by at most 1.2 eV, or 11% of that one's binding against free atoms). It found 6 forms that the first hadn't, and missed 3. With a denser mesh (and a metal one layer thicker) or a wider sheet, the binding per atom of 12 clusters of four against free atoms moved by at most 0.09 eV (2%). Heaped less flat moved by at most 0.11 eV (10% of its mean size), but for one case whose new search missed the lowest heap, by 2.0 eV."], "members": [{"member": "2 atoms", "note": "Its own record lists doubts.", "r²SCAN+rVV10": 0.21, "PBEsol": 0.31, "rev-vdW-DF2": 0.11, "HSE06+D3(BJ)": 0.25}, {"member": "3 atoms", "note": "Its own record lists doubts.", "r²SCAN+rVV10": 0.64, "PBEsol": 0.69, "rev-vdW-DF2": 0.38}, {"member": "4 atoms", "note": "A reacted structure lies 0.5 eV lower in r²SCAN+rVV10. Its own record lists doubts.", "r²SCAN+rVV10": 0.8, "PBEsol": 0.6, "rev-vdW-DF2": 0.41}, {"member": "5 atoms", "note": "A reacted structure lies 2.0 eV lower in r²SCAN+rVV10. Its own record lists doubts.", "r²SCAN+rVV10": 0.53, "PBEsol": 0.57, "rev-vdW-DF2": 0.33}, {"member": "6 atoms", "note": "Its own record lists doubts.", "r²SCAN+rVV10": 0.75, "PBEsol": 0.89, "rev-vdW-DF2": 0.53}], "agreement": {"margin": 0.05, "all methods": {"on_each_member's_sign": {"agree": 5, "disagree": 0}, "on_each_pair's_order": {"agree": 6, "disagree": 1, "too_close_to_tell": 3}}, "PBEsol against r²SCAN+rVV10": {"on_each_member's_sign": {"agree": 5, "disagree": 0}, "on_each_pair's_order": {"agree": 7, "disagree": 1, "too_close_to_tell": 2}, "mean_difference": 0.026, "mean_absolute_difference_as_percent_of_the_mean_size": 18.1, "mean_absolute_difference_in_changes_between_members_as_percent_of_their_mean_size": 52.9}, "rev-vdW-DF2 against r²SCAN+rVV10": {"on_each_member's_sign": {"agree": 5, "disagree": 0}, "on_each_pair's_order": {"agree": 7, "disagree": 0, "too_close_to_tell": 3}, "mean_difference": -0.234, "mean_absolute_difference_as_percent_of_the_mean_size": 39.9, "mean_absolute_difference_in_changes_between_members_as_percent_of_their_mean_size": 45.7}}}, {"quantity": "energy per atom over the bulk metal, in eV", "methods_and_checks": ["Slab DFT in our DFT code, on the lowest flat and heaped clusters that a search with learned potentials and DFT found. Each semilocal method relaxed those, and any hybrid's or VASP's values are single points. A positive binding is a gain. One that breaks or much stretches a bond of the slab counts as reacted, and is used only where no other was found, or where most clusters react. A cluster is heaped if an atom sits on top of others, or stands over 1.2 Å above one and clearly further from the slab, so an upright one counts. Any other is called flat, and can be tilted, puckered or even three-dimensional. Either may be a saddle. This method missed our own marks against measurements. In r²SCAN+rVV10, dimers' binding on metals had a median error of 47% (0.09 eV; always guessing the measured median gives 34%), too strong in 6 of 14, with the right sign in 10 of 11 changes over 0.1 eV. Lone atoms' binding, nearly all on metals, had a median error of 26% (0.53 eV; always guessing the measured median gives 15%), too strong in 21 of 26, with the right sign in 48 of 62 changes over 0.1 eV. Whether the flat cluster of six is the lower gave the observed wetting in 50 of 59 pairs, and wrongly said 'wets' in 9 and 'does not wet' in 0, while guessing that metals alone are wetted gets 50. No nitride, silica or passivated face was among these. The search can miss a form's lowest cluster, and the slab, its mesh or a sheet's cell can be too small. A search of twice the effort from another seed, on 25 random pairs whose surface mostly stays intact, ended over 0.1 eV lower for 8 of 129 structures and as much higher for 1 (by at most 1.2 eV, or 11% of that one's binding against free atoms). It found 6 forms that the first hadn't, and missed 3. With a denser mesh (and a metal one layer thicker) or a wider sheet, the binding per atom of 12 clusters of four against free atoms moved by at most 0.09 eV (2%). Heaped less flat moved by at most 0.11 eV (10% of its mean size), but for one case whose new search missed the lowest heap, by 2.0 eV."], "members": [{"member": "2 atoms", "note": "Its own record lists doubts.", "r²SCAN+rVV10": 1.6, "PBEsol": 1.44, "rev-vdW-DF2": 1.18}, {"member": "3 atoms", "note": "Its own record lists doubts.", "r²SCAN+rVV10": 1.43, "PBEsol": 1.26, "rev-vdW-DF2": 1.07}, {"member": "4 atoms", "note": "A reacted structure lies 0.5 eV lower in r²SCAN+rVV10. Its own record lists doubts.", "r²SCAN+rVV10": 1.3, "PBEsol": 1.19, "rev-vdW-DF2": 1.01}, {"member": "5 atoms", "note": "A reacted structure lies 2.0 eV lower in r²SCAN+rVV10. Its own record lists doubts.", "r²SCAN+rVV10": 1.27, "PBEsol": 1.16, "rev-vdW-DF2": 0.98}, {"member": "6 atoms", "note": "Its own record lists doubts.", "r²SCAN+rVV10": 1.22, "PBEsol": 1.08, "rev-vdW-DF2": 0.94}], "agreement": {"margin": 0.04, "all methods": {"on_each_member's_sign": {"agree": 5, "disagree": 0}, "on_each_pair's_order": {"agree": 8, "disagree": 0, "too_close_to_tell": 2}}, "PBEsol against r²SCAN+rVV10": {"on_each_member's_sign": {"agree": 5, "disagree": 0}, "on_each_pair's_order": {"agree": 9, "disagree": 0, "too_close_to_tell": 1}, "mean_difference": -0.138, "mean_absolute_difference_as_percent_of_the_mean_size": 10.1, "mean_absolute_difference_in_changes_between_members_as_percent_of_their_mean_size": 18.5}, "rev-vdW-DF2 against r²SCAN+rVV10": {"on_each_member's_sign": {"agree": 5, "disagree": 0}, "on_each_pair's_order": {"agree": 8, "disagree": 0, "too_close_to_tell": 2}, "mean_difference": -0.328, "mean_absolute_difference_as_percent_of_the_mean_size": 24.0, "mean_absolute_difference_in_changes_between_members_as_percent_of_their_mean_size": 38.0}}}, {"quantity": "heaped less flat, for the whole cluster (positive if flat is lower), in eV", "methods_and_checks": ["Slab DFT in our DFT code, on the lowest flat and heaped clusters that a search with learned potentials and DFT found. Each semilocal method relaxed those, and any hybrid's or VASP's values are single points. A positive binding is a gain. One that breaks or much stretches a bond of the slab counts as reacted, and is used only where no other was found, or where most clusters react. A cluster is heaped if an atom sits on top of others, or stands over 1.2 Å above one and clearly further from the slab, so an upright one counts. Any other is called flat, and can be tilted, puckered or even three-dimensional. Either may be a saddle. This method missed our own marks against measurements. In r²SCAN+rVV10, dimers' binding on metals had a median error of 47% (0.09 eV; always guessing the measured median gives 34%), too strong in 6 of 14, with the right sign in 10 of 11 changes over 0.1 eV. Lone atoms' binding, nearly all on metals, had a median error of 26% (0.53 eV; always guessing the measured median gives 15%), too strong in 21 of 26, with the right sign in 48 of 62 changes over 0.1 eV. Whether the flat cluster of six is the lower gave the observed wetting in 50 of 59 pairs, and wrongly said 'wets' in 9 and 'does not wet' in 0, while guessing that metals alone are wetted gets 50. No nitride, silica or passivated face was among these. The search can miss a form's lowest cluster, and the slab, its mesh or a sheet's cell can be too small. A search of twice the effort from another seed, on 25 random pairs whose surface mostly stays intact, ended over 0.1 eV lower for 8 of 129 structures and as much higher for 1 (by at most 1.2 eV, or 11% of that one's binding against free atoms). It found 6 forms that the first hadn't, and missed 3. With a denser mesh (and a metal one layer thicker) or a wider sheet, the binding per atom of 12 clusters of four against free atoms moved by at most 0.09 eV (2%). Heaped less flat moved by at most 0.11 eV (10% of its mean size), but for one case whose new search missed the lowest heap, by 2.0 eV."], "members": [{"member": "3 atoms", "note": "Its own record lists doubts.", "r²SCAN+rVV10": 0.31, "rev-vdW-DF2": 0.28}, {"member": "4 atoms", "note": "A reacted structure lies 0.5 eV lower in r²SCAN+rVV10. Its own record lists doubts.", "r²SCAN+rVV10": -0.42, "PBEsol": -0.23, "rev-vdW-DF2": -0.15, "HSE06+D3(BJ)": -0.03}, {"member": "5 atoms", "note": "A reacted structure lies 2.0 eV lower in r²SCAN+rVV10. Its own record lists doubts.", "r²SCAN+rVV10": -0.22, "rev-vdW-DF2": -0.07}, {"member": "6 atoms", "note": "Its own record lists doubts.", "r²SCAN+rVV10": -0.12, "PBEsol": -0.14, "rev-vdW-DF2": 0.09, "HSE06+D3(BJ)": 0.12}], "agreement": {"margin": 0.05, "all methods": {"on_each_member's_sign": {"agree": 2, "disagree": 1, "too_close_to_tell": 1}, "on_each_pair's_order": {"agree": 6, "disagree": 0}}, "rev-vdW-DF2 against r²SCAN+rVV10": {"on_each_member's_sign": {"agree": 3, "disagree": 1}, "on_each_pair's_order": {"agree": 6, "disagree": 0}, "mean_difference": 0.15, "mean_absolute_difference_as_percent_of_the_mean_size": 61.7, "mean_absolute_difference_in_changes_between_members_as_percent_of_their_mean_size": 41.9}, "PBEsol against r²SCAN+rVV10": {"on_each_member's_sign": {"agree": 2, "disagree": 0}, "on_each_pair's_order": {"agree": 1, "disagree": 0}, "mean_difference": 0.085, "mean_absolute_difference_as_percent_of_the_mean_size": 38.9, "mean_absolute_difference_in_changes_between_members_as_percent_of_their_mean_size": 70.0}, "HSE06+D3(BJ) against r²SCAN+rVV10": {"on_each_member's_sign": {"agree": 0, "disagree": 1, "too_close_to_tell": 1}, "on_each_pair's_order": {"agree": 1, "disagree": 0}, "mean_difference": 0.315, "mean_absolute_difference_as_percent_of_the_mean_size": 116.7, "mean_absolute_difference_in_changes_between_members_as_percent_of_their_mean_size": 50.0}}}]}